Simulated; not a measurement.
{"formula": "Ca4AlSi3", "space_group": "Pmm2", "property": "Bader charges", "method": {"name": "r²SCAN, with Bader's analysis of the density", "program": "our DFT code", "known_error": "In our tests on over 100 crystals, our DFT code's and VASP's mean charges of an element differed by 0.01 e in the median, and by about 0.3 e at most, in perchlorates, where our DFT code's match a calculation with all the electrons."}, "notes": ["Sites are numbered by element in the order of the structure's list, and are given only where an element's atoms differ by 0.05 e or more.", "A Bader charge is not an oxidation state: in a salt it's usually smaller, and in an alloy it also counts how the atoms share the space.", "Our own script averages the atoms' charges, and gives any maximum of the density on a bond between two like atoms of a non-metal or metalloid to those atoms.", "Electrons between the atoms, as in an electride, count as an atom's unless the density has a maximum there."], "values": {"mean_charges_e": {"Ca": 1.34, "Al": -0.27, "Si": -1.7}, "charges_of_unlike_sites_e": {"Si1": -1.33, "Si2": -2.47, "Si3": -1.31}, "mean_basin_volumes_Å3": {"Ca": 15.4, "Al": 29.6, "Si": 35.9}}, "structure": {"cell": {"a": 4.031, "b": 4.534, "c": 10.891}, "sites": [["Ca", "1a", 0, 0, 0], ["Ca", "1b", 0, 0.5, 0.4884], ["Ca", "1c", 0.5, 0, 0.2696], ["Ca", "1d", 0.5, 0.5, 0.7744], ["Al", "1a", 0, 0, 0.6953], ["Si", "1b", 0, 0.5, 0.1995], ["Si", "1c", 0.5, 0, 0.5578], ["Si", "1d", 0.5, 0.5, 0.0681]], "relaxed_in": "r²SCAN", "starting_structure": "a guess, made by putting other elements into a known structure and scaling its cell"}, "ground_state": {"method": "r²SCAN", "program": "our DFT code", "energy_above_hull_meV_per_atom": 11, "magnetic_order": "none"}, "run_times": {"this_property": ["Our DFT code, r²SCAN single point with Bader charges (8 atoms, 432 k-points): 18 s on 4 vCPUs (AMD EPYC)."]}}